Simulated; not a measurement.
{"material": "Fm-3m GeTe(110) on R32 Ga₇Te₁₀(01-12)", "family": "junctions of semiconductors and insulators", "design": {"substrate": "Ga7Te10", "film": "GeTe Fm-3m", "fit": 1}, "method": "One abrupt interface between two stoichiometric slabs in vacuum, at 0 K, with the film strained to the substrate. Indices are on the axes of each space group's standard setting. Each crystal was relaxed beforehand in r²SCAN+rVV10 in VASP. The learned potential PET-MAD ranked its faces and endings, and with D3 chose the arrangement, and but for magnetic metals and some other magnets set the film's thinning and inner displacements and each slab's far face, which DFT holds as they are. r²SCAN+rVV10 in our DFT code (PAW, 480 eV, dipole correction) relaxed up to 6 Å on each side of the interface, and the same atoms of each slab alone, for up to three pairs of endings. The values are those of the pair with the highest work of separation less the cost of its two cuts, which is the potential's less what the bare slabs gain in DFT. Band edges are those of the unstrained bulk crystals in HSE06, plus any spin–orbit shift from r²SCAN in VASP, lined up by the atoms' potentials in each slab's middle, and followed to the interface along any field there.", "check_against_measurements": {"summary": "The valence offsets were compared with published measurements on 103 pairs, whatever face was measured, and the conduction offsets on 40, many of them derived from measured gaps. They were 0.91 and 0.93 eV off (root mean square). Half of the valence offsets were within 0.38 eV, but 19 missed by over 1 eV, and the worst by 3.9 eV. Sorted afterwards, those with a face that is said to be made neutral by a partly filled plane, or with a warning of a field, did no better than predicting no change, and those with a gap of over 6 eV were about 1.2 eV off. The work and the dipole are unchecked. About a fifth of the library was added after this comparison: most of its magnets, ordered alloys and semimetals, every crystal of over 24 atoms, and those with Pr, Nd or a noble gas.", "properties": {"valence offset": {"bar": "missed, with a mean error in a change of 0.92 eV, against a bar of 0.35 and 1.76 for predicting no change", "least_change_taken_as_resolved": "0.95 eV"}, "conduction offset": {"bar": "missed, with a mean error in a change of 0.70 eV, against a bar of 0.35 and 1.42 for predicting no change", "least_change_taken_as_resolved": "0.95 eV"}}}, "known_limit": "Our DFT code often warns that a k-mesh, which is shifted off Γ, lacks the crystal's symmetry. For 107 bulk crystals with that warning, the HSE06 gaps were within 0.1 eV of VASP's. Its effect on the slabs is untested.", "warnings": ["Spin–orbit coupling may close or invert GeTe's gap, which these edges don't allow for, so they may be out by a few tenths of an eV.", "Only those faces of Ga₇Te₁₀ that have small cells were tried, so it may have one of lower energy.", "Nothing tests how far the two crystals would react in time, or whether this interface could be grown. Other faces, endings or oxygen contents can give very different values."], "caution": "Some of these results are doubtful; see the notes after them.", "substrate": {"formula": "Ga7Te10", "space_group": "R32", "lattice_lengths_A": [14.383, 14.383, 17.891], "face": "(01-12)", "cells_in_the_ending": 1, "outer_planes_before_relaxing": "Te, Ga₂Te at 0.7 Å, GaTe at 1.1 Å, Te₂ at 1.6 Å (the cut goes through a plane of Te₂, and leaves it partly filled, with Te)", "on_the_relaxed_bare_face": "each element's outermost atom lies at a depth of 0.0 Å for Te and 1.3 Å for Ga", "hse06_gap_eV": 1.49, "r2scan_rvv10_gap_without_spin_orbit_coupling_eV": 1.15, "spin_orbit_coupling_included": true, "bare_ionisation_energy_eV": 5.57, "bare_electron_affinity_eV": 4.08}, "film": {"formula": "GeTe", "space_group": "Fm-3m", "lattice_lengths_A": [5.945, 5.945, 5.945], "face": "(110)", "cells_in_the_ending": 1, "outer_planes_before_relaxing": "GeTe, GeTe at 2.1 Å", "on_the_relaxed_bare_face": "each element's outermost atom lies at a depth of 0.0 Å for Te and 0.3 Å for Ge", "note": "The lattice lengths are the unstrained crystal's, and the bare levels the strained film's.", "hse06_gap_eV": 0.28, "r2scan_rvv10_gap_without_spin_orbit_coupling_eV": 0.12, "spin_orbit_coupling_included": true, "bare_ionisation_energy_eV": 4.54, "bare_electron_affinity_eV": 4.26}, "fit": "6 cells of GeTe(110) on 1 of Ga₇Te₁₀(01-12), with [1-1-1] along [01-1-1], in 147.0 Å² and 268 atoms; the film is strained by −0.7% and −1.2% in the plane and +0.6% along its normal", "values": {"valence_offset_eV": 0.65, "conduction_offset_eV": -0.56, "work_of_separation_J_per_m2": 0.53, "shortest_distance_across_A": 2.54, "interface_dipole_eV": -0.38, "alignment": "straddling (type I), with the lower conduction edge in GeTe and the higher valence edge in GeTe"}, "standard_errors": {}, "definitions": {"valence_offset_eV": "The film's valence edge less the substrate's.", "conduction_offset_eV": "The film's conduction edge less the substrate's.", "work_of_separation_J_per_m2": "The energy to part the interface into two relaxed slabs, with the film still strained.", "shortest_distance_across_A": "The shortest distance between an atom of the substrate and one of the film.", "interface_dipole_eV": "How far joining raises the film's levels against the substrate's, from where a common vacuum level puts them."}, "search": ["the learned potential PET-MAD, with D3's dispersion, relaxed 32 placings, and has a work of separation of 0.54 J/m² for this one", "Ga₇Te₁₀ ends, before relaxing and in one cell of its face, in Te, Ga₂Te at 0.7 Å, GaTe at 1.1 Å, Te₂ at 1.6 Å (the cut goes through a plane of Te₂, and leaves it partly filled, with Te)", "GeTe ends, before relaxing and in one cell of its face, in GeTe, GeTe at 2.1 Å"], "other_endings": [], "bonding": "shortest distance across 2.54 Å (Ge–Ga, the film's atom first); contacts within 1.17 times their covalent radii and 0.7 Å of both atoms' shortest: Ge–Ga 1.4 per nm² at 2.54–2.65 Å, Te–Ga 1.4 per nm² at 2.64–2.74 Å, Ge–Te 2.7 per nm² at 2.75–2.83 Å", "structure": {"cell_A": [[10.224, 0.0, 0.0], [0.0, 14.383, 0.0], [0.0, 0.0, 67.2]], "symbols": "Te Ga Ga Te Ga Te Te Te Te Ga Te Te Te Ga Te Ga Ga Ga Ga Te Ga Te Te Te Ga Te Te Te Te Ga Te Ga Ga Te Te Ga Ga Te Ga Te Te Te Te Ga Te Te Te Ga Te Ga Ga Ga Ga Te Ga Te Te Te Ga Te Te Te Te Ga Te Ga Ga Te Te Ga Ga Te Ga Te Te Te Te Ga Te Te Te Ga Te Ga Ga Ga Ga Te Ga Te Te Te Ga Te Te Te Te Ga Te Ga Ga Te Te Ga Ga Te Ga Te Te Te Te Ga Te Te Te Ga Te Ga Ga Ga Ga Te Ga Te Te Te Ga Te Te Te Te Ga Te Ga Ga Te Ge Te Ge Te Ge Te Ge Te Ge Te Ge Te Ge Te Ge Te Ge Te Ge Te Ge Te Ge Te Ge Te Ge Te Ge Te Ge Te Ge Te Ge Te Ge Te Ge Te Ge Te Ge Te Ge Te Ge Te Ge Te Ge Te Ge Te Ge Te Ge Te Ge Te Ge Te Ge Te Ge Te Ge Te Ge Te Ge Te Ge Te Ge Te Ge Te Ge Te Ge Te Ge Te Ge Te Ge Te Ge Te Ge Te Ge Te Ge Te Ge Te Ge Te Ge Te Ge Te Ge Te Ge Te Ge Te Ge Te Ge Te Ge Te Ge Te Ge Te Ge Te Ge Te Ge Te Ge Te Ge Te Ge Te", "substrate_atoms": 136, "positions_from_the_learned_potential_A": [[0.3, 5.99, 7.65], [9.06, 10.29, 8.76], [4.65, 3.67, 8.55], [7.86, 12.61, 8.48], [9.47, 0.11, 9.34], [7.32, 8.45, 8.88], [8.71, 2.45, 8.89], [4.73, 0.68, 9.26], [1.29, 10.12, 9.15], [1.19, 7.51, 9.41], [3.77, 7.21, 9.99], [2.02, 3.57, 10.12], [4.52, 11.44, 10.62], [6.68, 1.88, 10.47], [1.13, 13.74, 10.93], [6.94, 12.2, 11.03], [2.99, 1.35, 11.11], [8.12, 8.37, 11.34], [3.73, 4.99, 11.47], [10.02, 6.6, 11.6], [4.26, 9.13, 11.75], [6.25, 4.32, 11.3], [8.83, 10.8, 12.28], [7.22, 0.08, 12.4], [9.83, 0.29, 12.94], [9.84, 2.92, 12.99], [6.19, 7.91, 13.11], [2.18, 9.57, 13.39], [3.7, 1.23, 13.62], [1.04, 7.19, 13.86], [3.05, 5.44, 14.01], [7.16, 10.14, 14.24], [1.98, 3.02, 14.25], [0.32, 13.11, 14.86], [5.43, 11.93, 14.86], [8.88, 3.02, 15.47], [3.7, 10.14, 15.48], [7.81, 5.44, 15.7], [9.82, 7.19, 15.86], [7.16, 1.23, 16.1], [8.68, 9.57, 16.33], [4.67, 7.91, 16.61], [1.01, 2.89, 16.73], [1.06, 0.24, 16.81], [3.67, 0.0, 17.31], [2.02, 10.77, 17.46], [4.48, 4.23, 17.85], [6.59, 9.16, 17.94], [0.92, 6.57, 18.1], [6.93, 4.98, 18.19], [2.8, 8.41, 18.45], [7.96, 1.22, 18.53], [3.83, 12.18, 18.8], [9.83, 13.76, 18.88], [4.17, 1.97, 19.04], [6.27, 11.42, 19.14], [8.73, 3.58, 19.53], [7.08, 7.19, 19.68], [9.69, 7.43, 20.17], [9.75, 10.08, 20.26], [6.09, 0.72, 20.38], [2.08, 2.37, 20.65], [3.6, 8.42, 20.88], [0.93, 0.0, 21.12], [2.95, 12.63, 21.28], [7.05, 2.95, 21.5], [1.88, 10.21, 21.51], [0.21, 5.92, 22.12], [5.32, 4.74, 22.12], [8.77, 10.21, 22.74], [3.6, 2.95, 22.75], [7.7, 12.63, 22.97], [9.72, 0.0, 23.13], [7.05, 8.42, 23.37], [8.57, 2.37, 23.6], [4.56, 0.72, 23.87], [0.9, 10.08, 23.99], [0.96, 7.43, 24.08], [3.57, 7.19, 24.57], [1.92, 3.58, 24.72], [4.37, 11.42, 25.11], [6.48, 1.97, 25.21], [0.82, 13.76, 25.37], [6.82, 12.18, 25.45], [2.69, 1.22, 25.71], [7.85, 8.41, 25.8], [3.72, 4.98, 26.06], [9.72, 6.57, 26.15], [4.06, 9.16, 26.31], [6.17, 4.23, 26.4], [8.62, 10.77, 26.79], [6.98, 0.0, 26.94], [9.59, 0.24, 27.44], [9.64, 2.89, 27.52], [5.98, 7.91, 27.64], [1.97, 9.57, 27.92], [3.49, 1.23, 28.15], [0.83, 7.19, 28.39], [2.84, 5.44, 28.54], [6.94, 10.14, 28.77], [1.77, 3.02, 28.78], [0.11, 13.11, 29.39], [5.22, 11.93, 29.39], [8.66, 3.02, 30.0], [3.49, 10.14, 30.01], [7.59, 5.44, 30.24], [9.61, 7.19, 30.39], [6.95, 1.23, 30.63], [8.47, 9.57, 30.86], [4.42, 7.92, 31.22], [0.8, 2.9, 31.26], [0.86, 0.25, 31.35], [3.5, 0.06, 31.68], [1.74, 10.8, 31.9], [4.36, 4.22, 32.37], [6.4, 9.1, 32.52], [0.65, 6.56, 32.66], [6.79, 5.02, 32.76], [2.43, 8.45, 32.95], [7.81, 1.2, 33.03], [3.65, 12.21, 33.08], [9.7, 13.82, 33.49], [4.03, 1.92, 33.54], [5.95, 11.3, 33.8], [8.56, 3.56, 34.07], [6.92, 7.19, 34.31], [9.55, 7.61, 34.78], [9.36, 10.27, 34.8], [5.94, 0.53, 34.8], [1.94, 2.52, 35.08], [2.92, 8.52, 35.56], [0.81, 0.23, 35.74], [2.85, 12.83, 35.51], [6.88, 2.69, 35.95], [1.38, 10.71, 35.9], [4.96, 4.41, 36.28], [9.87, 0.1, 59.25], [1.49, 11.9, 59.55], [3.11, 13.22, 57.65], [1.47, 1.13, 57.39], [9.85, 0.12, 55.12], [1.46, 11.93, 55.21], [3.13, 13.17, 53.16], [1.43, 1.19, 53.16], [9.95, 14.37, 51.05], [1.43, 11.97, 51.05], [3.13, 13.17, 48.93], [1.43, 1.19, 48.93], [9.95, 14.37, 46.82], [1.43, 11.97, 46.82], [3.13, 13.17, 44.7], [1.43, 1.19, 44.7], [9.96, 0.2, 42.35], [1.43, 11.93, 42.71], [3.15, 13.41, 40.24], [1.27, 1.14, 40.08], [9.87, 0.03, 38.09], [1.22, 11.73, 38.46], [9.87, 7.29, 59.25], [1.49, 4.71, 59.55], [3.11, 6.02, 57.65], [1.47, 8.32, 57.39], [9.85, 7.31, 55.12], [1.46, 4.74, 55.21], [3.13, 5.98, 53.16], [1.43, 8.38, 53.16], [9.95, 7.18, 51.05], [1.43, 4.78, 51.05], [3.13, 5.98, 48.93], [1.43, 8.38, 48.93], [9.95, 7.18, 46.82], [1.43, 4.78, 46.82], [3.13, 5.98, 44.7], [1.43, 8.38, 44.7], [9.75, 7.24, 42.68], [1.41, 4.77, 42.6], [3.13, 6.16, 40.29], [1.45, 8.38, 40.63], [0.61, 7.65, 36.96], [1.46, 5.16, 38.19], [3.05, 2.5, 59.25], [4.9, 14.3, 59.55], [6.51, 1.23, 57.65], [4.88, 3.53, 57.39], [3.04, 2.51, 55.12], [4.87, 14.33, 55.21], [6.54, 1.19, 53.16], [4.83, 3.58, 53.16], [3.13, 2.38, 51.05], [4.83, 14.37, 51.05], [6.54, 1.19, 48.93], [4.83, 3.58, 48.93], [3.13, 2.38, 46.82], [4.83, 14.37, 46.82], [6.54, 1.19, 44.7], [4.83, 3.58, 44.7], [3.09, 2.54, 42.73], [4.82, 14.35, 42.59], [6.39, 1.25, 40.13], [4.86, 3.64, 40.44], [3.11, 2.88, 37.58], [4.75, 0.09, 38.3], [3.05, 9.69, 59.25], [4.9, 7.11, 59.55], [6.51, 8.42, 57.65], [4.88, 10.72, 57.39], [3.04, 9.71, 55.12], [4.87, 7.13, 55.21], [6.54, 8.38, 53.16], [4.83, 10.78, 53.16], [3.13, 9.58, 51.05], [4.83, 7.18, 51.05], [6.54, 8.38, 48.93], [4.83, 10.78, 48.93], [3.13, 9.58, 46.82], [4.83, 7.18, 46.82], [6.54, 8.38, 44.7], [4.83, 10.78, 44.7], [2.95, 9.62, 42.65], [4.86, 7.13, 42.71], [6.55, 8.51, 40.37], [4.86, 10.8, 40.51], [3.0, 9.64, 38.78], [4.95, 7.3, 38.5], [6.46, 4.9, 59.25], [8.3, 2.31, 59.55], [9.92, 3.63, 57.65], [8.28, 5.92, 57.39], [6.44, 4.91, 55.12], [8.28, 2.34, 55.21], [9.95, 3.58, 53.16], [8.24, 5.98, 53.16], [6.54, 4.78, 51.05], [8.24, 2.38, 51.05], [9.95, 3.58, 48.93], [8.24, 5.98, 48.93], [6.54, 4.78, 46.82], [8.24, 2.38, 46.82], [9.95, 3.58, 44.7], [8.24, 5.98, 44.7], [6.52, 4.88, 42.42], [8.29, 2.4, 42.64], [10.03, 3.96, 40.27], [8.31, 6.1, 40.59], [6.36, 5.01, 38.58], [8.26, 2.36, 38.18], [6.46, 12.09, 59.25], [8.3, 9.5, 59.55], [9.92, 10.82, 57.65], [8.28, 13.12, 57.39], [6.44, 12.1, 55.12], [8.28, 9.53, 55.21], [9.95, 10.78, 53.16], [8.24, 13.17, 53.16], [6.54, 11.97, 51.05], [8.24, 9.58, 51.05], [9.95, 10.78, 48.93], [8.24, 13.17, 48.93], [6.54, 11.97, 46.82], [8.24, 9.58, 46.82], [9.95, 10.78, 44.7], [8.24, 13.17, 44.7], [6.53, 12.16, 42.63], [8.24, 9.56, 42.76], [9.68, 10.65, 40.31], [8.1, 13.04, 40.44], [6.46, 11.89, 38.51], [8.17, 9.46, 38.4]], "relaxed_positions_A": [[0.3, 5.99, 7.65], [9.06, 10.29, 8.76], [4.65, 3.67, 8.55], [7.86, 12.61, 8.48], [9.47, 0.11, 9.34], [7.32, 8.45, 8.88], [8.71, 2.45, 8.89], [4.73, 0.68, 9.26], [1.29, 10.12, 9.15], [1.19, 7.51, 9.41], [3.77, 7.21, 9.99], [2.02, 3.57, 10.12], [4.52, 11.44, 10.62], [6.68, 1.88, 10.47], [1.13, 13.74, 10.93], [6.94, 12.2, 11.03], [2.99, 1.35, 11.11], [8.12, 8.37, 11.34], [3.73, 4.99, 11.47], [10.02, 6.6, 11.6], [4.26, 9.13, 11.75], [6.25, 4.32, 11.3], [8.83, 10.8, 12.28], [7.22, 0.08, 12.4], [9.83, 0.29, 12.94], [9.84, 2.92, 12.99], [6.19, 7.91, 13.11], [2.18, 9.57, 13.39], [3.7, 1.23, 13.62], [1.04, 7.19, 13.86], [3.05, 5.44, 14.01], [7.16, 10.14, 14.24], [1.98, 3.02, 14.25], [0.32, 13.11, 14.86], [5.43, 11.93, 14.86], [8.88, 3.02, 15.47], [3.7, 10.14, 15.48], [7.81, 5.44, 15.7], [9.82, 7.19, 15.86], [7.16, 1.23, 16.1], [8.68, 9.57, 16.33], [4.67, 7.91, 16.61], [1.01, 2.89, 16.73], [1.06, 0.24, 16.81], [3.67, 0.0, 17.31], [2.02, 10.77, 17.46], [4.48, 4.23, 17.85], [6.59, 9.16, 17.94], [0.92, 6.57, 18.1], [6.93, 4.98, 18.19], [2.8, 8.41, 18.45], [7.96, 1.22, 18.53], [3.83, 12.18, 18.8], [9.83, 13.76, 18.88], [4.17, 1.97, 19.04], [6.27, 11.42, 19.14], [8.73, 3.58, 19.53], [7.08, 7.19, 19.68], [9.69, 7.43, 20.17], [9.75, 10.08, 20.26], [6.09, 0.72, 20.38], [2.08, 2.37, 20.65], [3.6, 8.42, 20.88], [0.93, 0.0, 21.12], [2.95, 12.63, 21.28], [7.05, 2.95, 21.5], [1.88, 10.21, 21.51], [0.21, 5.92, 22.12], [5.32, 4.74, 22.12], [8.77, 10.21, 22.74], [3.6, 2.95, 22.75], [7.7, 12.63, 22.97], [9.72, 0.0, 23.13], [7.05, 8.42, 23.37], [8.57, 2.37, 23.6], [4.56, 0.72, 23.87], [0.9, 10.08, 23.99], [0.96, 7.43, 24.08], [3.57, 7.19, 24.57], [1.92, 3.58, 24.72], [4.37, 11.42, 25.11], [6.48, 1.97, 25.21], [0.82, 13.76, 25.37], [6.82, 12.18, 25.45], [2.69, 1.22, 25.71], [7.85, 8.41, 25.8], [3.72, 4.98, 26.06], [9.72, 6.57, 26.15], [4.06, 9.16, 26.31], [6.17, 4.23, 26.4], [8.62, 10.77, 26.79], [6.98, 0.0, 26.94], [9.59, 0.24, 27.44], [9.64, 2.89, 27.52], [5.98, 7.91, 27.64], [1.97, 9.57, 27.92], [3.49, 1.23, 28.15], [0.83, 7.19, 28.39], [2.84, 5.44, 28.54], [6.94, 10.14, 28.77], [1.77, 3.02, 28.78], [0.11, 13.11, 29.39], [5.22, 11.93, 29.39], [8.66, 3.02, 30.0], [3.49, 10.14, 30.01], [7.59, 5.44, 30.24], [9.61, 7.19, 30.39], [6.95, 1.23, 30.63], [8.47, 9.57, 30.86], [4.41, 7.91, 31.21], [0.8, 2.91, 31.25], [0.86, 0.26, 31.34], [3.51, 0.07, 31.68], [1.74, 10.8, 31.91], [4.38, 4.19, 32.42], [6.4, 9.09, 32.49], [0.65, 6.57, 32.66], [6.82, 5.01, 32.76], [2.44, 8.46, 32.95], [7.83, 1.2, 33.03], [3.62, 12.21, 33.08], [9.7, 13.8, 33.47], [4.04, 1.89, 33.57], [5.9, 11.24, 33.82], [8.58, 3.55, 34.09], [6.93, 7.19, 34.3], [9.56, 7.6, 34.8], [9.34, 10.27, 34.8], [5.97, 0.53, 34.81], [1.97, 2.48, 35.12], [2.88, 8.54, 35.58], [0.78, 0.2, 35.74], [2.84, 12.83, 35.52], [6.88, 2.7, 35.97], [1.36, 10.72, 35.93], [4.95, 4.4, 36.31], [9.86, 0.11, 59.2], [1.48, 11.9, 59.5], [3.09, 13.22, 57.6], [1.45, 1.14, 57.35], [9.84, 0.12, 55.08], [1.45, 11.93, 55.17], [3.12, 13.18, 53.12], [1.41, 1.19, 53.12], [9.93, 14.38, 51.0], [1.41, 11.98, 51.0], [3.12, 13.18, 48.89], [1.41, 1.19, 48.89], [9.93, 14.38, 46.77], [1.41, 11.98, 46.77], [3.12, 13.18, 44.66], [1.41, 1.19, 44.66], [9.98, 0.18, 42.39], [1.4, 11.95, 42.65], [3.17, 13.44, 40.29], [1.26, 1.17, 40.12], [9.87, 0.04, 38.14], [1.21, 11.75, 38.46], [9.86, 7.3, 59.2], [1.48, 4.71, 59.5], [3.09, 6.03, 57.6], [1.45, 8.33, 57.35], [9.84, 7.31, 55.08], [1.45, 4.74, 55.17], [3.12, 5.99, 53.12], [1.41, 8.38, 53.12], [9.93, 7.18, 51.0], [1.41, 4.79, 51.0], [3.12, 5.99, 48.89], [1.41, 8.38, 48.89], [9.93, 7.18, 46.77], [1.41, 4.79, 46.77], [3.12, 5.99, 44.66], [1.41, 8.38, 44.66], [9.76, 7.24, 42.66], [1.41, 4.78, 42.55], [3.11, 6.13, 40.26], [1.43, 8.4, 40.56], [0.6, 7.63, 37.0], [1.44, 5.11, 38.18], [3.04, 2.5, 59.2], [4.88, 14.3, 59.5], [6.5, 1.23, 57.6], [4.86, 3.53, 57.35], [3.02, 2.52, 55.08], [4.86, 14.33, 55.17], [6.52, 1.19, 53.12], [4.82, 3.59, 53.12], [3.12, 2.39, 51.0], [4.82, 14.38, 51.0], [6.52, 1.19, 48.89], [4.82, 3.59, 48.89], [3.12, 2.39, 46.77], [4.82, 14.38, 46.77], [6.52, 1.19, 44.66], [4.82, 3.59, 44.66], [3.09, 2.53, 42.71], [4.8, 14.38, 42.54], [6.42, 1.26, 40.17], [4.8, 3.62, 40.44], [3.13, 2.82, 37.64], [4.76, 0.1, 38.34], [3.04, 9.69, 59.2], [4.88, 7.11, 59.5], [6.5, 8.43, 57.6], [4.86, 10.72, 57.35], [3.02, 9.71, 55.08], [4.86, 7.14, 55.17], [6.52, 8.38, 53.12], [4.82, 10.78, 53.12], [3.12, 9.58, 51.0], [4.82, 7.18, 51.0], [6.52, 8.38, 48.89], [4.82, 10.78, 48.89], [3.12, 9.58, 46.77], [4.82, 7.18, 46.77], [6.52, 8.38, 44.66], [4.82, 10.78, 44.66], [2.94, 9.62, 42.62], [4.83, 7.17, 42.67], [6.54, 8.52, 40.34], [4.85, 10.84, 40.47], [3.03, 9.65, 38.76], [4.93, 7.3, 38.48], [6.45, 4.9, 59.2], [8.29, 2.32, 59.5], [9.91, 3.63, 57.6], [8.27, 5.93, 57.35], [6.43, 4.92, 55.08], [8.26, 2.34, 55.17], [9.93, 3.59, 53.12], [8.23, 5.99, 53.12], [6.52, 4.79, 51.0], [8.23, 2.39, 51.0], [9.93, 3.59, 48.89], [8.23, 5.99, 48.89], [6.52, 4.79, 46.77], [8.23, 2.39, 46.77], [9.93, 3.59, 44.66], [8.23, 5.99, 44.66], [6.53, 4.89, 42.38], [8.27, 2.39, 42.59], [10.06, 3.93, 40.25], [8.31, 6.11, 40.53], [6.34, 4.97, 38.63], [8.25, 2.41, 38.21], [6.45, 12.09, 59.2], [8.29, 9.51, 59.5], [9.91, 10.82, 57.6], [8.27, 13.12, 57.35], [6.43, 12.11, 55.08], [8.26, 9.54, 55.17], [9.93, 10.78, 53.12], [8.23, 13.18, 53.12], [6.52, 11.98, 51.0], [8.23, 9.58, 51.0], [9.93, 10.78, 48.89], [8.23, 13.18, 48.89], [6.52, 11.98, 46.77], [8.23, 9.58, 46.77], [9.93, 10.78, 44.66], [8.23, 13.18, 44.66], [6.53, 12.14, 42.63], [8.22, 9.57, 42.7], [9.67, 10.67, 40.28], [8.1, 13.09, 40.43], [6.48, 11.96, 38.49], [8.12, 9.5, 38.37]], "largest_force_eV_per_A": 0.015}, "notes_on_the_results": {"warnings": ["The slab of Ga₇Te₁₀ carries a field, by which its levels are put 0.23 eV lower at the interface than in its middle. The values are less sure for that.", "Alone, the slab of Ga₇Te₁₀ has states deep in its gap, as a face that isn't fully reconstructed does. Its bare levels, the dipole and the work may therefore be far from a real surface's, and so may the line-up where the crystals hardly bond.", "The joined cell has next to no gap in r²SCAN, so the offsets depend on how the states there are filled.", "The joined cell has rearranged, moving an atom of Ge in GeTe by 1.7 Å, and another search could end elsewhere."]}, "run_times": ["structure search with the learned potential PET-MAD and D3 (268 atoms): 711 s on 16 vCPUs (AMD EPYC).", "r²SCAN+rVV10 potentials and edges of a bulk crystal in our DFT code, 2 runs (2 to 34 atoms): 3 to 32 s each on 16 vCPUs (AMD EPYC, Intel Xeon).", "HSE06 band edges of a bulk crystal in our DFT code (34 atoms): 57 s on 60 vCPUs (AMD EPYC).", "HSE06 band edges of a bulk crystal in our DFT code (2 atoms): 5 s on 16 vCPUs (AMD EPYC).", "r²SCAN+rVV10 relaxation of a slab in our DFT code (268 atoms): 948 s on 60 vCPUs (AMD EPYC).", "r²SCAN+rVV10 single point of a slab in our DFT code (268 atoms): 408 s on 60 vCPUs (Intel Xeon).", "r²SCAN+rVV10 relaxation of a slab in our DFT code, 2 runs (132 to 136 atoms): 791 to 815 s each on 16 vCPUs (AMD EPYC, Intel Xeon).", "r²SCAN+rVV10 single point of a slab in our DFT code, 2 runs (132 to 136 atoms): 88 to 183 s each on 16 vCPUs (AMD EPYC, Intel Xeon)."]}